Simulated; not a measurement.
{"title": "Ordered monolayers of R–SH (R = 1H,1H,2H,2H-perfluorohexyl) on bare anatase TiO₂(101)", "method": "Plane-wave PAW DFT in VASP 6.6.1, at 0 K with no vibrations. rev-vdW-DF2 relaxed the structures, and r²SCAN+rVV10, optB88-vdW and BEEF-vdW are single points on those. The three vdW-DFs use VASP's recommended PAW datasets at 500 eV, and r²SCAN+rVV10 harder ones at 600 eV. The single points have real-space projectors, a dipole correction and on a metal a finer mesh of k-points than the relaxations. Smearing is Gaussian, of 0.15 eV on a metal and otherwise 0.03, and energies are extrapolated to none. At each density, rigid molecules with extended chains were packed from random starts, the learned potential PET-MAD-S with D3 relaxed and varied the best of those, and DFT relaxed the lowest few. The free molecule is the lowest of up to four conformers, with its chain extended. A second search on the potential began from the lowest arrangements of the heads and their protons that it had found with ethyl tails.", "known_errors": "This kind of calculation missed our marks against measured monolayers, each of which was compared at its measured density, or else at the one with the lowest energy per molecule. For 33 layers the change of work function was off by 0.5 to 0.6 eV (69 to 87%, by the functional), mostly too negative, which is about as poor as guessing one value. Only 8 of those were measured from a clean face, and there rev-vdW-DF2 was off by 0.4 eV (56%). The tilts of 22 were off by 23° (109%), mostly too large. The thicknesses of 13 were off by 18%, and the densities of 18 by 19%, both mostly too small. The energies are unchecked. A second, harder search of 55 random layers found a packing over 0.1 eV lower for 3 of them, by up to 0.3 eV (16%). It moved their changes of work function, which depend strongly on the packing, by about 0.14 eV (12%) on average, and by up to 1.6 eV. Finer k-points moved 16 layers' energies by at most 0.02 eV (0.3% on average). The layer is a perfect crystal with at most three molecules in its cell, on a flat face. So small a cell can space the heads unevenly, which overstates a layer's crowding. A real layer has disordered chains, domains and pinholes, and may rebuild the face, as thiolates do on Cu, Ag and Au by binding adatoms. The search started from the stated form of the head, with acidic protons free to move, so another form may be lower. No barrier to forming the layer, or to its falling apart, was calculated. The energies leave out the entropy that a gas loses on binding, and any solvent, so they don't by themselves say which density forms. ", "face": {"name": "bare anatase TiO₂(101)", "made": "The slab was cut from the bulk crystal, with 4 corrugated layers, of which the lowest is held. Its back is bare and relaxed. It keeps the lattice constants of r²SCAN+rVV10, and was relaxed again in each layer's own cell."}, "molecule": {"formula": "C₆H₅F₉S", "smiles": "SCCC(F)(F)C(F)(F)C(F)(F)C(F)(F)F", "R": "1H,1H,2H,2H-perfluorohexyl"}, "equation": "R–SH → RS* + H*", "notation": "* marks what is on the face, and a negative energy is downhill from the clean face and the gas. The H* is on one of the face's anions. A tilt is from the face's normal, and the thickness runs from the clean face's highest atom to each molecule's highest, both other than H, and is averaged over the cell's molecules. The change of work function is that of the vacuum level over the face, against that under the slab. It leaves out band bending.", "layers": [{"molecules_per_nm²": 3.45, "area_per_molecule_Å²": 29.0, "molecules_in_the_cell": 2, "k_points": "2×2", "energy_of_the_equation_per_molecule_eV": {"rev-vdW-DF2": -1.21, "r²SCAN+rVV10": -1.38, "optB88-vdW": -1.57, "BEEF-vdW": -1.05}, "energy_per_area_in_rev-vdW-DF2_eV_per_nm²": -4.2, "change_of_work_function_eV": {"rev-vdW-DF2": -0.55, "r²SCAN+rVV10": -0.56, "optB88-vdW": -0.55, "BEEF-vdW": -0.52}, "tilt_of_each_tail_degrees": [40, 30], "thickness_Å": 8.7, "gauche_bonds_within_the_cell's_tails": 0, "each_molecule's_bonds_to_the_face_Å": ["S–Ti 2.79", "S–Ti 2.80"], "packings_relaxed_with_the_potential": 413, "DFT's_other_packings_above_it_eV_per_molecule": [0.03, 0.16], "doubts": ["Some of these results are doubtful; see the notes after them."], "notes_on_the_results": {"doubts": ["Protons moved as it relaxed. In each cell the molecules have given none to the face, where by the equation they give 2. The values are of the relaxed structure."]}}, {"molecules_per_nm²": 2.58, "area_per_molecule_Å²": 38.7, "molecules_in_the_cell": 1, "k_points": "3×3", "energy_of_the_equation_per_molecule_eV": {"rev-vdW-DF2": -1.25, "r²SCAN+rVV10": -1.42, "optB88-vdW": -1.61, "BEEF-vdW": -1.05}, "energy_per_area_in_rev-vdW-DF2_eV_per_nm²": -3.2, "change_of_work_function_eV": {"rev-vdW-DF2": -0.59, "r²SCAN+rVV10": -0.6, "optB88-vdW": -0.6, "BEEF-vdW": -0.58}, "tilt_of_each_tail_degrees": [57], "thickness_Å": 7.0, "gauche_bonds_within_the_cell's_tails": 0, "each_molecule's_bonds_to_the_face_Å": ["S–Ti 2.70"], "packings_relaxed_with_the_potential": 188, "DFT's_other_packings_above_it_eV_per_molecule": [0.02, 0.22], "doubts": ["Some of these results are doubtful; see the notes after them."], "notes_on_the_results": {"doubts": ["Protons moved as it relaxed. In each cell the molecules have given none to the face, where by the equation they give 1. The values are of the relaxed structure."]}}, {"molecules_per_nm²": 2.07, "area_per_molecule_Å²": 48.4, "molecules_in_the_cell": 2, "k_points": "2×2", "energy_of_the_equation_per_molecule_eV": {"rev-vdW-DF2": -1.25, "r²SCAN+rVV10": -1.42, "optB88-vdW": -1.6, "BEEF-vdW": -1.02}, "energy_per_area_in_rev-vdW-DF2_eV_per_nm²": -2.6, "change_of_work_function_eV": {"rev-vdW-DF2": -0.73, "r²SCAN+rVV10": -0.75, "optB88-vdW": -0.74, "BEEF-vdW": -0.72}, "tilt_of_each_tail_degrees": [59, 73], "thickness_Å": 6.2, "gauche_bonds_within_the_cell's_tails": 0, "each_molecule's_bonds_to_the_face_Å": ["S–Ti 2.71", "S–Ti 2.72"], "packings_relaxed_with_the_potential": 408, "DFT's_other_packings_above_it_eV_per_molecule": [0.0, 0.31], "doubts": ["Some of these results are doubtful; see the notes after them."], "notes_on_the_results": {"doubts": ["Protons moved as it relaxed. In each cell the molecules have given none to the face, where by the equation they give 2. The values are of the relaxed structure."]}}], "between_the_densities": {"molecules_per_nm²_with_the_lowest_energy_per_molecule": {"rev-vdW-DF2": 2.58, "r²SCAN+rVV10": 2.58, "optB88-vdW": 2.58, "BEEF-vdW": 2.58}, "one_density_is_within_0.05_eV_of_the_lowest_in_every_method": true, "energy_of_each_added_molecule_eV": {"from 2.07 to 2.58 per nm²": {"rev-vdW-DF2": -1.3, "r²SCAN+rVV10": -1.4, "optB88-vdW": -1.7, "BEEF-vdW": -1.2}, "from 2.58 to 3.45 per nm²": {"rev-vdW-DF2": -1.1, "r²SCAN+rVV10": -1.2, "optB88-vdW": -1.4, "BEEF-vdW": -1.0}}, "note": "An added molecule's energy is a small difference between two layers, which magnifies their errors several times."}, "structure_of_one_layer": {"molecules_per_nm²": 3.45, "cell_Å": [[-5.663, -5.124, 0.0], [5.663, -5.124, 0.0], [0.0, 0.0, 42.0]], "atoms_Å": ["O 1.89 -3.60 1.00 held", "Ti 1.89 -2.00 1.88 held", "O -1.89 -6.62 1.66 held", "O -3.78 -5.16 2.40 held", "Ti 1.89 -4.78 2.41 held", "O 1.89 -2.95 3.38 held", "O -1.89 -5.21 4.47", "Ti 1.88 -3.47 5.34", "O -1.89 -8.18 5.39", "O -3.78 -6.68 5.98", "Ti -1.89 -6.29 6.03", "O 1.88 -4.50 6.89", "O -1.89 -6.71 8.00", "Ti 1.88 -4.93 8.86", "O 3.77 -4.54 8.92", "O 1.88 -3.04 9.52", "Ti -1.89 -7.76 9.54", "O -1.90 -6.00 10.42", "O -1.88 -8.23 11.49", "Ti -1.89 -6.38 12.43", "O -3.78 -6.00 12.48", "O 1.91 -4.55 13.19", "Ti 3.78 -4.04 13.00", "O -1.90 -7.55 13.90", "O -1.89 -3.60 1.00 held", "Ti -1.89 -2.00 1.88 held", "O -0.00 -1.50 1.66 held", "O 3.77 -5.16 2.40 held", "Ti -1.89 -4.78 2.41 held", "O -1.89 -2.95 3.38 held", "O -0.00 -0.09 4.48", "Ti -1.89 -3.46 5.34", "O -0.00 -3.05 5.39", "O 3.77 -6.68 5.98", "Ti -0.00 -1.17 6.05", "O -1.89 -4.50 6.89", "O -0.01 -1.60 8.03", "Ti -1.89 -4.91 8.85", "O -0.00 -4.54 8.94", "O -1.89 -3.05 9.53", "Ti -0.00 -2.64 9.61", "O -0.01 -0.87 10.44", "O -0.01 -3.11 11.57", "Ti -0.00 -1.30 12.48", "O 3.77 -6.03 12.49", "O -1.89 -4.55 13.26", "Ti -0.00 -4.07 13.13", "O 0.03 -2.42 13.96", "O -0.00 -8.72 1.00 held", "Ti -0.00 -7.13 1.88 held", "O 1.89 -6.62 1.66 held", "O -0.00 -5.16 2.40 held", "Ti -0.00 -9.90 2.41 held", "O -0.00 -8.08 3.38 held", "O 1.89 -5.21 4.48", "Ti -0.00 -8.59 5.34", "O 1.88 -8.18 5.40", "O -0.00 -6.68 5.98", "Ti 1.88 -6.30 6.05", "O -0.00 -9.63 6.89", "O 1.89 -6.72 8.03", "Ti -0.00 -10.06 8.87", "O -3.78 -4.54 8.93", "O -0.00 -8.17 9.51", "Ti 1.88 -7.78 9.60", "O 1.89 -6.00 10.43", "O 1.88 -8.25 11.57", "Ti 1.89 -6.41 12.44", "O -0.01 -6.01 12.47", "O -0.03 -9.68 13.25", "Ti -3.80 -4.06 13.15", "O 1.85 -7.52 13.96", "S 0.20 -5.13 15.71", "C 1.87 -4.51 16.14", "C 1.98 -4.12 17.61", "C 3.39 -3.69 17.94", "F 3.80 -2.64 17.14", "F 4.28 -4.72 17.71", "C 3.55 -3.22 19.42", "F 2.71 -2.15 19.59", "F 3.13 -4.24 20.24", "C 4.98 -2.79 19.88", "F 5.34 -1.67 19.18", "F 5.88 -3.78 19.59", "C 5.12 -2.48 21.40", "F 6.34 -1.93 21.62", "F 4.17 -1.61 21.82", "F 5.03 -3.61 22.13", "H 2.58 -5.30 15.88", "H 2.06 -3.63 15.50", "H 1.72 -4.97 18.27", "H 1.30 -3.29 17.85", "S -3.87 -5.13 15.74", "C -3.06 -3.77 16.64", "C -2.56 -4.20 18.02", "C -1.97 -3.02 18.77", "F -2.92 -2.02 18.93", "F -0.93 -2.47 18.05", "C -1.45 -3.39 20.19", "F -2.42 -4.10 20.84", "F -0.36 -4.21 20.02", "C -1.02 -2.21 21.11", "F -2.14 -1.58 21.57", "F -0.27 -1.32 20.40", "C -0.18 -2.62 22.37", "F -0.04 -1.54 23.17", "F -0.80 -3.60 23.06", "F 1.05 -3.04 22.01", "H -2.26 -3.34 16.02", "H -3.85 -3.00 16.73", "H -1.77 -4.96 17.91", "H -3.37 -4.64 18.61", "H 2.88 -0.80 15.59", "H 0.58 -6.36 15.27"]}, "run_times": ["rev-vdW-DF2 relaxation of a molecule in VASP, with the learned potential PET-MAD-S choosing the steps (21 atoms): 427 s on 32 vCPUs (AMD EPYC).", "single points of a molecule in VASP, in rev-vdW-DF2, optB88-vdW, BEEF-vdW (21 atoms): 1,040 s on 32 vCPUs (AMD EPYC).", "single points of a molecule in VASP, in r²SCAN+rVV10 (21 atoms): 209 s on 32 vCPUs (AMD EPYC).", "search over packings with the learned potential PET-MAD-S and D3, 12 runs (90 to 162 atoms): 786 to 1,328 s each on 32 vCPUs (AMD EPYC, Intel Xeon).", "rev-vdW-DF2 relaxation in VASP, with the learned potential PET-MAD-S choosing the steps, 14 runs (69 to 162 atoms): 449 to 3,361 s each on 32 vCPUs (AMD EPYC, Intel Xeon).", "single points in VASP, in rev-vdW-DF2, optB88-vdW, BEEF-vdW, 5 runs (69 to 162 atoms): 808 to 2,839 s each on 32 vCPUs (AMD EPYC).", "single points in VASP, in r²SCAN+rVV10, 6 runs (48 to 162 atoms): 958 to 5,583 s each on 32 vCPUs (AMD EPYC).", "single points in VASP, in rev-vdW-DF2, with spin, 3 runs (69 to 162 atoms): 499 to 1,918 s each on 32 vCPUs (AMD EPYC, Intel Xeon).", "search over packings with the learned potential PET-MAD-S and D3, 6 runs (57 to 69 atoms): 219 to 392 s each on 16 vCPUs (AMD EPYC, Intel Xeon).", "rev-vdW-DF2 relaxation in VASP, with the learned potential PET-MAD-S choosing the steps, 2 runs (48 atoms): 857 to 874 s each on 16 vCPUs (AMD EPYC).", "single points in VASP, in rev-vdW-DF2, optB88-vdW, BEEF-vdW (48 atoms): 665 s on 16 vCPUs (Intel Xeon)."]}